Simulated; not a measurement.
{"formula": "Sc5Ru6Sb", "space_group": "Immm", "property": "orbital make-up of the electronic states", "method": {"name": "r²SCAN, with Löwdin's projections of the states", "program": "our DFT code", "known_error": "In our tests on 61 crystals, our DFT code and VASP agreed within 0.05 eV on a centre and 1 point on a share nine times in ten, but another choice of orbitals often changes a share by 10 to 60% of itself, and typically moves a centre by 0.1 eV, or by 0.3 for an early metal's d and 0.7 for a metal's p."}, "notes": ["Our DFT code projects the states on free atoms' orbitals, made orthogonal by Löwdin's method, and our own script averages over energy, so counts and shares are approximate.", "A shell's centre is the mean energy of the middle 80% of its filled states, over all its element's atoms, and its marks are the means around their 10% and 90% points. Its count includes its share of the bonds, so a formally empty shell has one too.", "Energies are from the Fermi level, and states are counted down to −12 eV, or −17 for Sc 3d, Sb 5s and Sb 5p. A shell may have gaps between its marks, so its centre is a mean and needn't be a level. Weight in a distant band can pull a mark far out, and the centre too.", "Densities of states are of both spins, and are converged to about 5%, except beside narrow peaks and in dips. Those at the Fermi level are averaged over about 0.1 eV, so beside a steep edge they take in its tail.", "The rest of the states lies in shells that aren't named, such as most elements' outer s, or in no orbital, as between the atoms. Most metals' empty p shells aren't projected on, so their neighbours' counts and shares take in part of that weight.", "The d shell of Sc is wide enough to take in part of the neighbours' states, so its weight in the filled states and at the Fermi level can be too high.", "These states are calculated without spin–orbit coupling, which would split Sb 5p."], "structure": {"cell": {"a": 4.505, "b": 6.4, "c": 13.509}, "sites": [["Sc", "2a", 0, 0, 0], ["Sc", "4i", 0, 0, 0.3365], ["Sc", "4j", 0.5, 0, 0.1683], ["Ru", "4h", 0, 0.2484, 0.5], ["Ru", "8l", 0, 0.2509, 0.165], ["Sb", "2d", 0.5, 0, 0.5]], "relaxed_in": "r²SCAN", "starting_structure": "a guess, made by putting other elements into another crystal's structure, and relaxing or resizing it with learned potentials"}, "values": {"filled_shells": {"Sc 3d": {"electrons_per_atom": 1.8, "centre_eV": -1.9, "lower_mark_eV": -3.6, "upper_mark_eV": -0.5}, "Ru 4d": {"electrons_per_atom": 7.6, "centre_eV": -1.77, "lower_mark_eV": -3.3, "upper_mark_eV": -0.6}, "Sb 5s": {"electrons_per_atom": 1.4, "centre_eV": -10.66, "lower_mark_eV": -10.9, "upper_mark_eV": -6.3}, "Sb 5p": {"electrons_per_atom": 3.2, "centre_eV": -4.54, "lower_mark_eV": -5.5, "upper_mark_eV": -1.5}}, "states_at_the_fermi_level_per_eV_per_atom": 0.47, "mean_states_per_eV_per_atom_in_ranges_from_the_fermi_level": {"−1.5 to 0 eV": 1.43, "−0.3 to 0 eV": 0.71, "0 to 0.3 eV": 0.48, "0 to 1.5 eV": 0.25}, "shares_at_the_fermi_level_percent": {"Ru 4d": 52, "Sc 3d": 22, "Sb 5p": 4, "Sb 5s": 1, "the rest": 22}, "states_at_the_fermi_level_per_eV_per_atom_of_its_element": {"Sc 3d": 0.25, "Ru 4d": 0.49, "Sb 5s": 0.03, "Sb 5p": 0.23}}, "ground_state": {"method": "r²SCAN", "program": "our DFT code", "energy_above_hull_meV_per_atom": 0, "magnetic_order": "none"}, "notes_on_the_results": {"notes": ["Within 1.5 eV of the Fermi level the density of states, per eV and atom and averaged over about 0.1 eV, is highest (1.84) at −1.30 eV. Within 1.5 eV of the Fermi level it is lowest (0.019) at +1.15 eV."]}, "run_times": {"this_property": ["Our DFT code, r²SCAN single point with density of states (12 atoms, 8×8×8 k-mesh, 15×15×15 k-mesh for the density of states): 63 s on 16 vCPUs (AMD EPYC)."]}}